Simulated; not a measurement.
{"material": "I4/mmm Ca₄As₂O(001) on P-31m CaSb₂O₆(10-12)", "family": "junctions of semiconductors and insulators", "design": {"substrate": "CaSb2O6", "film": "Ca4As2O", "fit": 1}, "method": "One abrupt interface between two stoichiometric slabs in vacuum, at 0 K, with the film strained to the substrate. Indices are on the axes of each space group's standard setting. Each crystal was relaxed beforehand in r²SCAN+rVV10 in VASP. The learned potential PET-MAD ranked its faces and endings, and with D3 chose the arrangement, and but for magnetic metals and some other magnets set the film's thinning and inner displacements and each slab's far face, which DFT holds as they are. r²SCAN+rVV10 in our DFT code (PAW, 480 eV, dipole correction) relaxed up to 6 Å on each side of the interface, and the same atoms of each slab alone, for up to three pairs of endings. The values are those of the pair with the highest work of separation less the cost of its two cuts, which is the potential's less what the bare slabs gain in DFT. Band edges are those of the unstrained bulk crystals in HSE06, plus any spin–orbit shift from r²SCAN in VASP, lined up by the atoms' potentials in each slab's middle, and followed to the interface along any field there.", "check_against_measurements": {"summary": "The valence offsets were compared with published measurements on 103 pairs, whatever face was measured, and the conduction offsets on 40, many of them derived from measured gaps. They were 0.91 and 0.93 eV off (root mean square). Half of the valence offsets were within 0.38 eV, but 19 missed by over 1 eV, and the worst by 3.9 eV. Sorted afterwards, those with a face that is said to be made neutral by a partly filled plane, or with a warning of a field, did no better than predicting no change, and those with a gap of over 6 eV were about 1.2 eV off. The work and the dipole are unchecked. About a fifth of the library was added after this comparison: most of its magnets, ordered alloys and semimetals, every crystal of over 24 atoms, and those with Pr, Nd or a noble gas.", "properties": {"valence offset": {"bar": "missed, with a mean error in a change of 0.92 eV, against a bar of 0.35 and 1.76 for predicting no change", "least_change_taken_as_resolved": "0.95 eV"}, "conduction offset": {"bar": "missed, with a mean error in a change of 0.70 eV, against a bar of 0.35 and 1.42 for predicting no change", "least_change_taken_as_resolved": "0.95 eV"}}}, "known_limit": "Our DFT code often warns that a k-mesh, which is shifted off Γ, lacks the crystal's symmetry. For 107 bulk crystals with that warning, the HSE06 gaps were within 0.1 eV of VASP's. Its effect on the slabs is untested.", "warnings": ["Nothing tests how far the two crystals would react in time, or whether this interface could be grown. Other faces, endings or oxygen contents can give very different values."], "caution": "Some of these results are doubtful; see the notes after them.", "substrate": {"formula": "CaSb2O6", "space_group": "P-31m", "lattice_lengths_A": [5.253, 5.253, 4.989], "face": "(10-12)", "cells_in_the_ending": 1, "outer_planes_before_relaxing": "SbO, O₂ at 0.7 Å, CaO at 1.0 Å, O at 1.4 Å (the cut goes through a plane of SbO₂, and leaves it partly filled, with SbO)", "on_the_relaxed_bare_face": "each element's outermost atom lies at a depth of 0.0 Å for O, 0.8 Å for Sb and 1.2 Å for Ca", "hse06_gap_eV": 4.8, "r2scan_rvv10_gap_without_spin_orbit_coupling_eV": 3.64, "spin_orbit_coupling_included": true, "bare_ionisation_energy_eV": 8.83, "bare_electron_affinity_eV": 4.03}, "film": {"formula": "Ca4As2O", "space_group": "I4/mmm", "lattice_lengths_A": [4.53, 4.53, 15.358], "face": "(001)", "cells_in_the_ending": 1, "outer_planes_before_relaxing": "Ca, As at 0.5 Å, Ca₂O at 2.6 Å", "on_the_relaxed_bare_face": "each element's outermost atom lies at a depth of 0.0 Å for Ca, 0.4 Å for As and 2.4 Å for O", "note": "The lattice lengths are the unstrained crystal's, and the bare levels the strained film's.", "hse06_gap_eV": 1.86, "r2scan_rvv10_gap_without_spin_orbit_coupling_eV": 1.55, "spin_orbit_coupling_included": true, "bare_ionisation_energy_eV": 4.14, "bare_electron_affinity_eV": 2.28}, "fit": "5 cells of Ca₄As₂O(001) on 2 of CaSb₂O₆(10-12), with [120] along [10-1-1], in 109.0 Å² and 267 atoms; the film is strained by +3.7% and +2.4% in the plane and −1.2% along its normal", "values": {"valence_offset_eV": 3.92, "conduction_offset_eV": 0.98, "work_of_separation_J_per_m2": 1.57, "shortest_distance_across_A": 2.21, "interface_dipole_eV": -0.77, "alignment": "staggered (type II), with the lower conduction edge in CaSb₂O₆ and the higher valence edge in Ca₄As₂O"}, "standard_errors": {}, "definitions": {"valence_offset_eV": "The film's valence edge less the substrate's.", "conduction_offset_eV": "The film's conduction edge less the substrate's.", "work_of_separation_J_per_m2": "The energy to part the interface into two relaxed slabs, with the film still strained.", "shortest_distance_across_A": "The shortest distance between an atom of the substrate and one of the film.", "interface_dipole_eV": "How far joining raises the film's levels against the substrate's, from where a common vacuum level puts them."}, "search": ["the learned potential PET-MAD, with D3's dispersion, relaxed 32 placings, and has a work of separation of 1.66 J/m² for this one", "CaSb₂O₆ ends, before relaxing and in one cell of its face, in SbO, O₂ at 0.7 Å, CaO at 1.0 Å, O at 1.4 Å (the cut goes through a plane of SbO₂, and leaves it partly filled, with SbO)", "Ca₄As₂O ends, before relaxing and in one cell of its face, in Ca, As at 0.5 Å, Ca₂O at 2.6 Å"], "other_endings": [], "bonding": "shortest distance across 2.21 Å (Ca–O, the film's atom first); contacts within 1.17 times their covalent radii and 0.7 Å of both atoms' shortest: Ca–O 11.9 per nm² at 2.21–2.80 Å, As–Sb 2.8 per nm² at 2.56–2.94 Å, As–Ca 1.8 per nm² at 3.35–3.38 Å", "structure": {"cell_A": [[0.0, 10.377, 0.0], [-10.506, 0.0, 0.0], [0.0, 0.0, 56.0]], "symbols": "O Sb O O Ca O O Sb O O Sb O O Ca O O Sb O O Sb O O Ca O O Sb O O Sb O O Ca O O Sb O O Sb O O Ca O O Sb O O Sb O O Ca O O Sb O O Sb O O Ca O O Sb O O Sb O O Ca O O Sb O O Sb O O Ca O O Sb O O Sb O O Ca O O Sb O O Sb O O Ca O O Sb O O Sb O O Ca O O Sb O O Sb O O Ca O O Sb O O Sb O O Ca O O Sb O O Sb O O Ca O O Sb O O Sb O O Ca O O Sb O O Sb O O Ca O O Sb O O Sb O O Ca O O Sb O Ca As Ca Ca O As Ca Ca As Ca Ca O As Ca Ca As Ca Ca O As Ca Ca As Ca Ca O As Ca Ca As Ca Ca O As Ca Ca As Ca Ca O As Ca Ca As Ca Ca O As Ca Ca As Ca Ca O As Ca Ca As Ca Ca O As Ca Ca As Ca Ca O As Ca Ca As Ca Ca O As Ca Ca As Ca Ca O As Ca Ca As Ca Ca O As Ca Ca As Ca Ca O As Ca Ca As Ca Ca O As Ca", "substrate_atoms": 162, "positions_from_the_learned_potential_A": [[-4.79, 4.65, 7.39], [-4.94, 2.86, 8.16], [-0.46, 1.28, 7.56], [-1.65, 6.51, 8.16], [-0.07, 9.67, 8.58], [-3.26, 2.41, 8.77], [-4.32, 7.49, 8.72], [-0.05, 5.73, 9.0], [-0.67, 3.85, 9.54], [-2.01, 9.0, 9.58], [-2.65, 7.09, 9.76], [-3.63, 5.38, 10.05], [-4.31, 0.02, 10.48], [-2.61, 3.29, 10.68], [-0.99, 6.44, 10.66], [-1.65, 1.06, 11.04], [-2.64, 9.73, 11.34], [-3.34, 7.88, 11.48], [-4.55, 2.53, 11.88], [-5.26, 0.68, 12.1], [-0.97, 9.32, 12.36], [-1.65, 4.02, 12.68], [-0.02, 7.16, 12.75], [-3.59, 0.02, 12.97], [-4.29, 5.05, 13.25], [-0.0, 3.34, 13.55], [-0.69, 1.48, 13.78], [-1.93, 6.52, 14.05], [-2.63, 4.67, 14.28], [-3.59, 2.95, 14.58], [-4.29, 7.99, 14.86], [-2.63, 0.81, 15.01], [-0.97, 4.01, 15.16], [-1.66, 9.04, 15.43], [-2.63, 7.33, 15.74], [-3.32, 5.47, 15.96], [-4.56, 0.13, 16.24], [-5.25, 8.66, 16.47], [-0.97, 6.94, 16.77], [-1.66, 1.6, 17.04], [-0.0, 4.8, 17.19], [-3.59, 7.99, 17.35], [-4.29, 2.66, 17.62], [-0.0, 0.94, 17.92], [-0.69, 9.46, 18.15], [-1.93, 4.12, 18.43], [-2.63, 2.27, 18.65], [-3.59, 0.55, 18.96], [-4.29, 5.59, 19.23], [-2.63, 8.79, 19.38], [-0.97, 1.61, 19.53], [-1.66, 6.64, 19.81], [-2.63, 4.93, 20.11], [-3.32, 3.07, 20.34], [-4.56, 8.11, 20.61], [-5.25, 6.26, 20.84], [-0.97, 4.54, 21.14], [-1.71, 9.6, 21.4], [-10.49, 2.43, 21.49], [-3.59, 5.62, 21.74], [-4.35, 0.32, 22.04], [-0.04, 8.89, 22.26], [-0.74, 7.06, 22.53], [-1.87, 1.75, 22.82], [-2.65, 10.29, 22.98], [-3.69, 8.63, 23.4], [-4.26, 3.14, 23.6], [-2.66, 6.61, 23.99], [-1.04, 9.53, 23.86], [-1.7, 4.41, 24.23], [-2.58, 2.6, 24.46], [-3.15, 0.67, 24.78], [-4.49, 5.58, 25.17], [-5.26, 3.77, 25.19], [-0.96, 2.4, 25.6], [-1.58, 7.57, 26.09], [-5.13, 9.94, 25.71], [-3.61, 3.02, 26.13], [-4.26, 8.01, 26.34], [-10.33, 7.14, 26.65], [-0.42, 4.86, 26.9], [-10.04, 4.65, 7.39], [-10.2, 2.86, 8.16], [-5.71, 1.28, 7.56], [-6.9, 6.51, 8.16], [-5.32, 9.67, 8.58], [-8.51, 2.41, 8.77], [-9.57, 7.49, 8.72], [-5.31, 5.73, 9.0], [-5.93, 3.85, 9.54], [-7.26, 9.0, 9.58], [-7.91, 7.09, 9.76], [-8.89, 5.38, 10.05], [-9.57, 0.02, 10.48], [-7.87, 3.29, 10.68], [-6.24, 6.44, 10.66], [-6.9, 1.06, 11.04], [-7.89, 9.73, 11.34], [-8.6, 7.88, 11.48], [-9.81, 2.53, 11.88], [-0.01, 0.68, 12.1], [-6.22, 9.32, 12.36], [-6.9, 4.02, 12.68], [-5.27, 7.16, 12.75], [-8.85, 0.02, 12.97], [-9.54, 5.05, 13.25], [-5.25, 3.34, 13.55], [-5.95, 1.48, 13.78], [-7.19, 6.52, 14.05], [-7.88, 4.67, 14.28], [-8.85, 2.95, 14.58], [-9.54, 7.99, 14.86], [-7.88, 0.81, 15.01], [-6.22, 4.01, 15.16], [-6.91, 9.04, 15.43], [-7.88, 7.33, 15.74], [-8.57, 5.47, 15.96], [-9.81, 0.13, 16.24], [-10.51, 8.66, 16.47], [-6.22, 6.94, 16.77], [-6.91, 1.6, 17.04], [-5.25, 4.8, 17.19], [-8.85, 7.99, 17.35], [-9.54, 2.66, 17.62], [-5.25, 0.94, 17.92], [-5.95, 9.46, 18.15], [-7.19, 4.12, 18.43], [-7.88, 2.27, 18.65], [-8.85, 0.55, 18.96], [-9.54, 5.59, 19.23], [-7.88, 8.79, 19.38], [-6.22, 1.61, 19.53], [-6.91, 6.64, 19.81], [-7.88, 4.93, 20.11], [-8.57, 3.07, 20.34], [-9.81, 8.11, 20.61], [-10.51, 6.26, 20.84], [-6.22, 4.54, 21.14], [-6.96, 9.6, 21.42], [-5.29, 2.43, 21.49], [-8.83, 5.63, 21.74], [-9.61, 0.26, 22.01], [-5.3, 8.94, 22.25], [-5.93, 7.08, 22.54], [-7.22, 1.7, 22.81], [-7.96, 10.24, 23.04], [-8.9, 8.52, 23.34], [-9.56, 3.33, 23.57], [-7.74, 6.46, 23.81], [-6.32, 9.5, 23.9], [-6.89, 4.19, 24.16], [-7.92, 2.52, 24.47], [-8.71, 0.71, 24.71], [-9.64, 6.03, 25.07], [-10.45, 4.15, 25.14], [-6.22, 1.99, 25.51], [-6.99, 6.67, 26.3], [-0.39, 0.13, 25.74], [-8.85, 3.31, 26.01], [-9.56, 8.93, 26.54], [-5.19, 6.4, 26.88], [-5.96, 4.25, 26.94], [-6.98, 6.08, 48.61], [-3.83, 5.04, 48.22], [-5.93, 4.01, 46.15], [-4.88, 7.12, 46.15], [-6.99, 6.08, 46.2], [-3.83, 5.04, 44.1], [-6.98, 6.08, 43.57], [-3.83, 5.04, 41.16], [-6.98, 6.08, 40.63], [-4.88, 7.12, 38.57], [-5.93, 4.01, 38.57], [-3.83, 5.04, 38.57], [-0.68, 4.01, 36.51], [-3.83, 5.04, 35.98], [-6.98, 6.08, 33.58], [-3.83, 5.04, 33.05], [-5.95, 4.06, 31.03], [-4.93, 7.23, 30.96], [-6.98, 6.09, 31.31], [-3.87, 5.36, 28.96], [-1.85, 3.37, 27.67], [-2.78, 8.16, 48.61], [-10.14, 7.11, 48.22], [-1.73, 6.08, 46.15], [-0.68, 9.19, 46.15], [-2.78, 8.16, 46.2], [-10.14, 7.12, 44.1], [-2.78, 8.16, 43.57], [-10.14, 7.12, 41.16], [-2.78, 8.16, 40.63], [-0.68, 9.2, 38.57], [-1.73, 6.08, 38.57], [-10.14, 7.12, 38.57], [-6.98, 6.08, 36.51], [-10.14, 7.12, 35.98], [-2.78, 8.16, 33.58], [-10.14, 7.12, 33.05], [-1.75, 6.09, 31.03], [-0.7, 9.22, 31.03], [-2.79, 8.18, 31.22], [-10.04, 7.07, 29.19], [-8.1, 4.92, 27.41], [-4.88, 1.93, 48.61], [-1.73, 0.89, 48.22], [-3.83, 10.23, 46.15], [-2.78, 2.97, 46.15], [-4.88, 1.93, 46.2], [-1.73, 0.89, 44.1], [-4.88, 1.93, 43.57], [-1.73, 0.89, 41.16], [-4.88, 1.93, 40.63], [-2.78, 2.97, 38.57], [-3.83, 10.23, 38.57], [-1.73, 0.89, 38.57], [-9.09, 10.23, 36.51], [-1.73, 0.89, 35.98], [-4.88, 1.93, 33.58], [-1.73, 0.89, 33.05], [-3.82, 10.28, 30.87], [-2.77, 2.91, 31.13], [-4.85, 1.99, 31.24], [-1.6, 0.67, 28.8], [-8.81, 10.05, 28.41], [-0.68, 4.01, 48.61], [-8.04, 2.96, 48.22], [-10.14, 1.93, 46.15], [-9.09, 5.04, 46.15], [-0.68, 4.01, 46.2], [-8.04, 2.97, 44.1], [-0.68, 4.01, 43.57], [-8.03, 2.97, 41.16], [-0.68, 4.01, 40.63], [-9.09, 5.04, 38.57], [-10.14, 1.93, 38.57], [-8.03, 2.97, 38.57], [-4.88, 1.93, 36.51], [-8.03, 2.97, 35.98], [-0.68, 4.01, 33.58], [-8.03, 2.97, 33.05], [-10.19, 1.89, 30.93], [-9.08, 4.94, 31.04], [-0.75, 3.99, 31.25], [-8.05, 2.77, 29.25], [-5.56, 2.23, 28.0], [-9.09, 10.24, 48.61], [-5.93, 9.19, 48.22], [-8.03, 8.16, 46.15], [-6.98, 0.89, 46.15], [-9.09, 10.23, 46.2], [-5.93, 9.19, 44.1], [-9.09, 10.23, 43.57], [-5.93, 9.19, 41.16], [-9.08, 10.23, 40.63], [-6.98, 0.89, 38.57], [-8.03, 8.16, 38.57], [-5.93, 9.2, 38.57], [-2.78, 8.16, 36.51], [-5.93, 9.19, 35.98], [-9.09, 10.23, 33.58], [-5.93, 9.2, 33.05], [-7.96, 8.14, 31.04], [-6.95, 0.89, 31.11], [-9.07, 10.18, 31.13], [-5.88, 9.51, 28.83], [-2.75, 8.29, 27.97]], "relaxed_positions_A": [[-4.79, 4.65, 7.39], [-4.94, 2.86, 8.16], [-0.46, 1.28, 7.56], [-1.65, 6.51, 8.16], [-0.07, 9.67, 8.58], [-3.26, 2.41, 8.77], [-4.32, 7.49, 8.72], [-0.05, 5.73, 9.0], [-0.67, 3.85, 9.54], [-2.01, 9.0, 9.58], [-2.65, 7.09, 9.76], [-3.63, 5.38, 10.05], [-4.31, 0.02, 10.48], [-2.61, 3.29, 10.68], [-0.99, 6.44, 10.66], [-1.65, 1.06, 11.04], [-2.64, 9.73, 11.34], [-3.34, 7.88, 11.48], [-4.55, 2.53, 11.88], [-5.26, 0.68, 12.1], [-0.97, 9.32, 12.36], [-1.65, 4.02, 12.68], [-0.02, 7.16, 12.75], [-3.59, 0.02, 12.97], [-4.29, 5.05, 13.25], [0.0, 3.34, 13.55], [-0.69, 1.48, 13.78], [-1.93, 6.52, 14.05], [-2.63, 4.67, 14.28], [-3.59, 2.95, 14.58], [-4.29, 7.99, 14.86], [-2.63, 0.81, 15.01], [-0.97, 4.01, 15.16], [-1.66, 9.04, 15.43], [-2.63, 7.33, 15.74], [-3.32, 5.47, 15.96], [-4.56, 0.13, 16.24], [-5.25, 8.66, 16.47], [-0.97, 6.94, 16.77], [-1.66, 1.6, 17.04], [0.0, 4.8, 17.19], [-3.59, 7.99, 17.35], [-4.29, 2.66, 17.62], [0.0, 0.94, 17.92], [-0.69, 9.46, 18.15], [-1.93, 4.12, 18.43], [-2.63, 2.27, 18.65], [-3.59, 0.55, 18.96], [-4.29, 5.59, 19.23], [-2.63, 8.79, 19.38], [-0.97, 1.61, 19.53], [-1.66, 6.64, 19.81], [-2.63, 4.93, 20.11], [-3.32, 3.07, 20.34], [-4.56, 8.11, 20.61], [-5.25, 6.26, 20.84], [-0.97, 4.54, 21.14], [-1.68, 9.61, 21.37], [-10.48, 2.42, 21.53], [-3.6, 5.6, 21.72], [-4.34, 0.32, 21.99], [-0.04, 8.89, 22.27], [-0.75, 7.07, 22.51], [-1.9, 1.78, 22.78], [-2.64, 10.31, 22.95], [-3.66, 8.64, 23.35], [-4.27, 3.23, 23.62], [-2.73, 6.65, 24.2], [-1.03, 9.56, 23.85], [-1.69, 4.41, 24.21], [-2.6, 2.62, 24.44], [-3.18, 0.69, 24.71], [-4.58, 5.65, 25.25], [-5.26, 3.84, 25.25], [-0.96, 2.36, 25.55], [-1.55, 7.4, 26.09], [-5.07, 10.04, 25.68], [-3.6, 3.02, 26.13], [-4.21, 8.06, 26.19], [-10.29, 7.01, 26.64], [-0.35, 4.76, 26.87], [-10.04, 4.65, 7.39], [-10.2, 2.86, 8.16], [-5.71, 1.28, 7.56], [-6.9, 6.51, 8.16], [-5.32, 9.67, 8.58], [-8.51, 2.41, 8.77], [-9.57, 7.49, 8.72], [-5.31, 5.73, 9.0], [-5.93, 3.85, 9.54], [-7.26, 9.0, 9.58], [-7.91, 7.09, 9.76], [-8.89, 5.38, 10.05], [-9.57, 0.02, 10.48], [-7.87, 3.29, 10.68], [-6.24, 6.44, 10.66], [-6.9, 1.06, 11.04], [-7.89, 9.73, 11.34], [-8.6, 7.88, 11.48], [-9.81, 2.53, 11.88], [-0.01, 0.68, 12.1], [-6.22, 9.32, 12.36], [-6.9, 4.02, 12.68], [-5.27, 7.16, 12.75], [-8.85, 0.02, 12.97], [-9.54, 5.05, 13.25], [-5.25, 3.34, 13.55], [-5.95, 1.48, 13.78], [-7.19, 6.52, 14.05], [-7.88, 4.67, 14.28], [-8.85, 2.95, 14.58], [-9.54, 7.99, 14.86], [-7.88, 0.81, 15.01], [-6.22, 4.01, 15.16], [-6.91, 9.04, 15.43], [-7.88, 7.33, 15.74], [-8.57, 5.47, 15.96], [-9.81, 0.13, 16.24], [-10.51, 8.66, 16.47], [-6.22, 6.94, 16.77], [-6.91, 1.6, 17.04], [-5.25, 4.8, 17.19], [-8.85, 7.99, 17.35], [-9.54, 2.66, 17.62], [-5.25, 0.94, 17.92], [-5.95, 9.46, 18.15], [-7.19, 4.12, 18.43], [-7.88, 2.27, 18.65], [-8.85, 0.55, 18.96], [-9.54, 5.59, 19.23], [-7.88, 8.79, 19.38], [-6.22, 1.61, 19.53], [-6.91, 6.64, 19.81], [-7.88, 4.93, 20.11], [-8.57, 3.07, 20.34], [-9.81, 8.11, 20.61], [-10.51, 6.26, 20.84], [-6.22, 4.54, 21.14], [-6.95, 9.59, 21.4], [-5.28, 2.45, 21.56], [-8.83, 5.62, 21.72], [-9.59, 0.24, 21.98], [-5.28, 8.94, 22.25], [-5.92, 7.08, 22.53], [-7.22, 1.68, 22.76], [-7.94, 10.23, 23.01], [-8.89, 8.52, 23.33], [-9.53, 3.27, 23.53], [-7.7, 6.46, 23.89], [-6.3, 9.5, 23.88], [-6.87, 4.18, 24.14], [-7.86, 2.5, 24.45], [-8.66, 0.69, 24.68], [-9.68, 5.97, 24.98], [-10.43, 4.1, 25.09], [-6.16, 1.97, 25.43], [-7.11, 6.59, 26.19], [-0.28, 0.13, 25.74], [-8.84, 3.25, 25.96], [-9.59, 8.82, 26.53], [-5.35, 6.67, 26.97], [-6.05, 4.13, 26.97], [-7.0, 5.82, 48.58], [-3.85, 4.78, 48.19], [-5.95, 3.75, 46.12], [-4.9, 6.86, 46.12], [-7.0, 5.82, 46.17], [-3.85, 4.78, 44.07], [-7.0, 5.82, 43.54], [-3.85, 4.78, 41.13], [-7.0, 5.82, 40.6], [-4.9, 6.86, 38.54], [-5.95, 3.75, 38.54], [-3.85, 4.78, 38.54], [-0.7, 3.75, 36.48], [-3.85, 4.78, 35.95], [-7.0, 5.82, 33.55], [-3.85, 4.78, 33.02], [-5.98, 3.79, 31.03], [-4.92, 6.92, 30.99], [-7.01, 5.81, 31.29], [-3.9, 5.07, 28.97], [-1.79, 3.27, 27.67], [-2.8, 7.9, 48.58], [-10.15, 6.85, 48.19], [-1.75, 5.82, 46.12], [-0.7, 8.93, 46.12], [-2.8, 7.9, 46.17], [-10.15, 6.86, 44.07], [-2.8, 7.9, 43.54], [-10.15, 6.86, 41.13], [-2.8, 7.9, 40.6], [-0.7, 8.93, 38.54], [-1.75, 5.82, 38.54], [-10.15, 6.86, 38.54], [-7.0, 5.82, 36.48], [-10.15, 6.86, 35.95], [-2.8, 7.9, 33.55], [-10.15, 6.86, 33.02], [-1.76, 5.82, 30.99], [-0.73, 8.98, 31.03], [-2.8, 7.92, 31.18], [-10.05, 6.86, 29.18], [-8.11, 4.78, 27.44], [-4.9, 1.67, 48.58], [-1.75, 0.63, 48.19], [-3.85, 9.97, 46.12], [-2.8, 2.71, 46.12], [-4.9, 1.67, 46.17], [-1.75, 0.63, 44.07], [-4.9, 1.67, 43.54], [-1.75, 0.63, 41.13], [-4.9, 1.67, 40.6], [-2.8, 2.71, 38.54], [-3.85, 9.97, 38.54], [-1.75, 0.63, 38.54], [-9.1, 9.97, 36.48], [-1.75, 0.63, 35.95], [-4.9, 1.67, 33.55], [-1.75, 0.63, 33.02], [-3.83, 10.0, 30.86], [-2.79, 2.66, 31.06], [-4.88, 1.7, 31.14], [-1.68, 0.49, 28.76], [-8.89, 9.8, 28.49], [-0.7, 3.75, 48.58], [-8.05, 2.7, 48.19], [-10.15, 1.67, 46.12], [-9.1, 4.78, 46.12], [-0.7, 3.74, 46.17], [-8.05, 2.71, 44.07], [-0.7, 3.75, 43.54], [-8.05, 2.71, 41.13], [-0.7, 3.75, 40.6], [-9.1, 4.78, 38.54], [-10.15, 1.67, 38.54], [-8.05, 2.71, 38.54], [-4.9, 1.67, 36.48], [-8.05, 2.71, 35.95], [-0.7, 3.75, 33.55], [-8.05, 2.71, 33.02], [-10.19, 1.66, 30.9], [-9.09, 4.68, 31.02], [-0.75, 3.74, 31.22], [-8.05, 2.47, 29.14], [-5.42, 2.3, 28.04], [-9.1, 9.97, 48.58], [-5.95, 8.93, 48.19], [-8.05, 7.9, 46.12], [-7.0, 0.63, 46.12], [-9.1, 9.97, 46.17], [-5.95, 8.93, 44.07], [-9.1, 9.97, 43.54], [-5.95, 8.93, 41.13], [-9.1, 9.97, 40.6], [-7.0, 0.63, 38.54], [-8.05, 7.9, 38.54], [-5.95, 8.94, 38.54], [-2.8, 7.9, 36.48], [-5.95, 8.93, 35.95], [-9.1, 9.97, 33.55], [-5.95, 8.93, 33.02], [-7.97, 7.86, 31.05], [-6.98, 0.66, 31.09], [-9.08, 9.92, 31.04], [-5.92, 8.94, 28.76], [-2.7, 8.12, 27.92]], "largest_force_eV_per_A": 0.05}, "notes_on_the_results": {"warnings": ["CaSb₂O₆'s bare levels, and so the dipole, are those of its partly filled plane, and may be far from a real surface's. So may the line-up, where the crystals hardly bond.", "The joined cell has rearranged, moving an atom of Ca in Ca₄As₂O by 1.8 Å, and another search could end elsewhere.", "The crystals have begun to react or mix, and the values include that. These atoms have lost at least half of their shortest bonds to their own crystal, and are bonded to the other: 1 O of CaSb₂O₆ (from Sb to Ca) and 2 Ca of Ca₄As₂O (from O to O)."]}, "run_times": ["structure search with the learned potential PET-MAD and D3 (267 atoms): 633 s on 16 vCPUs (Intel Xeon).", "r²SCAN+rVV10 potentials and edges of a bulk crystal in our DFT code, 2 runs (7 to 9 atoms): 4 to 5 s each on 16 vCPUs (AMD EPYC).", "HSE06 band edges of a bulk crystal in our DFT code, 2 runs (7 to 9 atoms): 9 to 10 s each on 16 vCPUs (AMD EPYC).", "r²SCAN+rVV10 relaxation of a slab in our DFT code, 3 runs (105 to 267 atoms): 75 to 3,793 s each on 16 vCPUs (Intel Xeon).", "r²SCAN+rVV10 single point of a slab in our DFT code, 3 runs (105 to 267 atoms): 86 to 591 s each on 16 vCPUs (Intel Xeon)."]}